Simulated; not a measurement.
{"material": "P6₃/mmc MoSe₂(0001) on Pnma SrZnO₂(001)", "family": "junctions of semiconductors and insulators", "design": {"substrate": "SrZnO2", "film": "MoSe2", "fit": 1}, "method": "One abrupt interface between two stoichiometric slabs in vacuum, at 0 K, with the film strained to the substrate. Indices are on the axes of each space group's standard setting. Each crystal was relaxed beforehand in r²SCAN+rVV10 in VASP. The learned potential PET-MAD ranked its faces and endings, and with D3 chose the arrangement, and but for magnetic metals and some other magnets set the film's thinning and inner displacements and each slab's far face, which DFT holds as they are. r²SCAN+rVV10 in our DFT code (PAW, 480 eV, dipole correction) relaxed up to 6 Å on each side of the interface, and the same atoms of each slab alone, for up to three pairs of endings. The values are those of the pair with the highest work of separation less the cost of its two cuts, which is the potential's less what the bare slabs gain in DFT. Band edges are those of the unstrained bulk crystals in HSE06, plus any spin–orbit shift from r²SCAN in VASP, lined up by the atoms' potentials in each slab's middle, and followed to the interface along any field there.", "check_against_measurements": {"summary": "The valence offsets were compared with published measurements on 103 pairs, whatever face was measured, and the conduction offsets on 40, many of them derived from measured gaps. They were 0.91 and 0.93 eV off (root mean square). Half of the valence offsets were within 0.38 eV, but 19 missed by over 1 eV, and the worst by 3.9 eV. Sorted afterwards, those with a face that is said to be made neutral by a partly filled plane, or with a warning of a field, did no better than predicting no change, and those with a gap of over 6 eV were about 1.2 eV off. The work and the dipole are unchecked. About a fifth of the library was added after this comparison: most of its magnets, ordered alloys and semimetals, every crystal of over 24 atoms, and those with Pr, Nd or a noble gas.", "properties": {"valence offset": {"bar": "missed, with a mean error in a change of 0.92 eV, against a bar of 0.35 and 1.76 for predicting no change", "least_change_taken_as_resolved": "0.95 eV"}, "conduction offset": {"bar": "missed, with a mean error in a change of 0.70 eV, against a bar of 0.35 and 1.42 for predicting no change", "least_change_taken_as_resolved": "0.95 eV"}}}, "warnings": ["Nothing tests how far the two crystals would react in time, or whether this interface could be grown. Other faces, endings or oxygen contents can give very different values."], "substrate": {"formula": "SrZnO2", "space_group": "Pnma", "lattice_lengths_A": [5.791, 3.333, 11.318], "face": "(001)", "cells_in_the_ending": 1, "outer_planes_before_relaxing": "O, SrZn at 1.0 Å, O₂ at 2.4 Å", "on_the_relaxed_bare_face": "each element's outermost atom lies at a depth of 0.0 Å for O, 0.7 Å for Zn and 1.0 Å for Sr", "hse06_gap_eV": 3.86, "r2scan_rvv10_gap_without_spin_orbit_coupling_eV": 2.74, "spin_orbit_coupling_included": true, "bare_ionisation_energy_eV": 6.44, "bare_electron_affinity_eV": 2.58}, "film": {"formula": "MoSe2", "space_group": "P6_3/mmc", "lattice_lengths_A": [3.31, 3.31, 13.126], "face": "(0001)", "cells_in_the_ending": 1, "outer_planes_before_relaxing": "Se, Mo at 1.7 Å", "on_the_relaxed_bare_face": "each element's outermost atom lies at a depth of 0.0 Å for Se and 1.6 Å for Mo", "note": "The lattice lengths are the unstrained crystal's, and the bare levels the strained film's.", "hse06_gap_eV": 1.4, "r2scan_rvv10_gap_without_spin_orbit_coupling_eV": 1.0, "spin_orbit_coupling_included": true, "bare_ionisation_energy_eV": 5.43, "bare_electron_affinity_eV": 4.03}, "fit": "2 cells of MoSe₂(0001) on 1 of SrZnO₂(001), with [11-20] along [010], in 19.3 Å² and 56 atoms; the film is strained by +1.0% and +0.7% in the plane and −0.2% along its normal", "values": {"valence_offset_eV": 1.09, "conduction_offset_eV": -1.36, "work_of_separation_J_per_m2": 0.55, "shortest_distance_across_A": 3.0, "interface_dipole_eV": 0.09, "alignment": "straddling (type I), with the lower conduction edge in MoSe₂ and the higher valence edge in MoSe₂"}, "standard_errors": {}, "definitions": {"valence_offset_eV": "The film's valence edge less the substrate's.", "conduction_offset_eV": "The film's conduction edge less the substrate's.", "work_of_separation_J_per_m2": "The energy to part the interface into two relaxed slabs, with the film still strained.", "shortest_distance_across_A": "The shortest distance between an atom of the substrate and one of the film.", "interface_dipole_eV": "How far joining raises the film's levels against the substrate's, from where a common vacuum level puts them."}, "search": ["the learned potential PET-MAD, with D3's dispersion, relaxed 32 placings, and has a work of separation of 0.70 J/m² for this one", "SrZnO₂ ends, before relaxing and in one cell of its face, in O, SrZn at 1.0 Å, O₂ at 2.4 Å", "MoSe₂ ends, before relaxing and in one cell of its face, in Se, Mo at 1.7 Å"], "other_endings": [], "bonding": "shortest distance across 3.00 Å (Se–O, the film's atom first); contacts within 1.17 times their covalent radii and 0.7 Å of both atoms' shortest: Se–Sr 5.2 per nm² at 3.58 Å", "structure": {"cell_A": [[3.333, 0.0, 0.0], [0.0, 5.791, 0.0], [0.0, 0.0, 60.48]], "symbols": "O Zn Sr O O Sr Zn O O Zn Sr O O Sr Zn O O Zn Sr O O Sr Zn O O Zn Sr O O Sr Zn O Se Mo Se Se Mo Se Se Mo Se Se Mo Se Se Mo Se Se Mo Se Se Mo Se Se Mo Se", "substrate_atoms": 32, "positions_from_the_learned_potential_A": [[2.5, 4.41, 6.96], [0.83, 3.94, 7.66], [2.5, 0.88, 7.92], [0.83, 2.44, 8.96], [0.83, 5.42, 9.29], [2.5, 3.9, 10.4], [0.83, 1.1, 10.53], [2.5, 1.49, 11.5], [0.83, 4.29, 12.39], [2.5, 4.61, 13.41], [0.83, 1.78, 13.42], [2.5, 0.29, 14.68], [2.5, 3.19, 14.85], [0.83, 4.68, 16.1], [2.5, 1.71, 16.12], [0.83, 1.39, 17.14], [2.5, 4.4, 18.05], [0.83, 4.08, 19.07], [2.5, 1.11, 19.08], [0.83, 2.61, 20.33], [0.83, 5.5, 20.51], [2.5, 4.01, 21.76], [0.83, 1.18, 21.78], [2.5, 1.5, 22.79], [0.83, 4.31, 23.68], [2.5, 4.71, 24.66], [0.83, 1.9, 24.77], [2.5, 0.38, 25.9], [2.5, 3.37, 26.2], [0.83, 4.89, 27.32], [2.5, 1.86, 27.46], [0.83, 1.41, 28.16], [0.83, 5.17, 53.52], [2.5, 0.34, 51.87], [0.83, 5.17, 50.23], [2.49, 0.35, 46.95], [0.83, 5.18, 45.3], [2.49, 0.35, 43.65], [0.83, 5.18, 40.4], [2.5, 0.35, 38.75], [0.83, 5.18, 37.1], [2.5, 0.38, 33.84], [0.84, 5.19, 32.21], [2.5, 0.34, 30.56], [2.5, 2.27, 53.52], [0.83, 3.24, 51.87], [2.49, 2.27, 50.23], [0.83, 3.25, 46.95], [2.49, 2.28, 45.3], [0.83, 3.25, 43.65], [2.49, 2.28, 40.4], [0.83, 3.25, 38.75], [2.49, 2.28, 37.1], [0.84, 3.25, 33.82], [2.5, 2.3, 32.17], [0.84, 3.28, 30.54]], "relaxed_positions_A": [[2.5, 4.41, 6.96], [0.83, 3.94, 7.66], [2.5, 0.88, 7.92], [0.83, 2.44, 8.96], [0.83, 5.42, 9.29], [2.5, 3.9, 10.4], [0.83, 1.1, 10.53], [2.5, 1.49, 11.5], [0.83, 4.29, 12.39], [2.5, 4.61, 13.41], [0.83, 1.78, 13.42], [2.5, 0.29, 14.68], [2.5, 3.19, 14.85], [0.83, 4.68, 16.1], [2.5, 1.71, 16.12], [0.83, 1.39, 17.14], [2.5, 4.4, 18.05], [0.83, 4.08, 19.07], [2.5, 1.11, 19.08], [0.83, 2.61, 20.33], [0.83, 5.5, 20.51], [2.5, 4.01, 21.76], [0.83, 1.18, 21.78], [2.5, 1.5, 22.79], [0.83, 4.29, 23.68], [2.5, 4.7, 24.66], [0.83, 1.89, 24.76], [2.5, 0.37, 25.91], [2.5, 3.36, 26.21], [0.83, 4.88, 27.31], [2.5, 1.84, 27.47], [0.83, 1.38, 28.19], [0.84, 5.17, 53.47], [2.5, 0.35, 51.83], [0.83, 5.17, 50.18], [2.5, 0.36, 46.9], [0.83, 5.18, 45.26], [2.5, 0.36, 43.61], [0.83, 5.18, 40.36], [2.5, 0.36, 38.71], [0.84, 5.18, 37.06], [2.51, 0.37, 33.82], [0.84, 5.18, 32.19], [2.51, 0.33, 30.53], [2.5, 2.28, 53.47], [0.84, 3.24, 51.83], [2.5, 2.28, 50.18], [0.83, 3.25, 46.9], [2.5, 2.29, 45.26], [0.83, 3.25, 43.61], [2.5, 2.29, 40.36], [0.84, 3.25, 38.71], [2.5, 2.29, 37.06], [0.84, 3.24, 33.8], [2.51, 2.28, 32.14], [0.84, 3.28, 30.51]], "largest_force_eV_per_A": 0.041}, "run_times": ["structure search with the learned potential PET-MAD and D3 (56 atoms): 77 s on 16 vCPUs (AMD EPYC).", "r²SCAN+rVV10 potentials and edges of a bulk crystal in our DFT code, 2 runs (6 to 16 atoms): 5 to 10 s each on 16 vCPUs (AMD EPYC, Intel Xeon).", "HSE06 band edges of a bulk crystal in our DFT code, 2 runs (6 to 16 atoms): 8 to 9 s each on 16 vCPUs (AMD EPYC).", "r²SCAN+rVV10 relaxation of a slab in our DFT code, 3 runs (24 to 56 atoms): 30 to 254 s each on 16 vCPUs (AMD EPYC, Intel Xeon).", "r²SCAN+rVV10 single point of a slab in our DFT code, 3 runs (24 to 56 atoms): 12 to 154 s each on 16 vCPUs (AMD EPYC, Intel Xeon)."]}